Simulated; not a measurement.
{"series": "Paramagnetic pairs with Hf on a site of In in crystalline InGaZnO₄, with Ga and Zn ordered in rows, at the charge -1", "what_changes": "its partner (a small v is a vacancy)", "about": "These values are gathered from the members' own records, and the series may have further members that aren't given here. A pair of members is compared in the methods that have both. The methods disagree on it if two put it in opposite orders, each by more than any stated margin, and it's otherwise too close to tell if one is within that margin. Signs are counted likewise. A percentage is null where the mean size is within the margin. Agreement between methods doesn't show that they're right.", "quantities": [{"quantity": "the principal hyperfine coupling of ⁶⁹Ga, for the shell and along the axis where it's largest in HSE06, in MHz", "methods_and_checks": ["These are calculated by DFT in VASP, in HSE06, a dielectric-dependent PBE0, r²SCAN and PBEsol, all at HSE06's static structure, with no spin–orbit coupling. Even in the hybrids, a small isotropic part can be off by tens of per cent or more for that reason, as each record's tests on radicals show. Each cell has one k-point. For the same spin density a coupling goes as 1/S. Against measured couplings, HSE06's median error in size was 7% for nuclei other than transition-metal guests' own, which passed our check, and 39% for those, which missed it: d³ and d⁵ ions were too small, and the d⁷ and d⁸ ions of Co, Ni and Cu too large."], "members": [{"member": "v_Ga, S = 1/2", "note": "on site 2 of In's 2 kinds (6 O at a mean 2.19 Å in the crystal)", "HSE06": -47.9, "DD-PBE0": -47.6, "r²SCAN": -46.3, "PBEsol": -44.4}, {"member": "v_In, S = 1/2", "note": "on site 1 of In's 2 kinds (6 O at a mean 2.19 Å in the crystal) and site 2 of In's 2 kinds (6 O at a mean 2.19 Å in the crystal)", "HSE06": -3.37, "DD-PBE0": -3.3, "r²SCAN": -8.15, "PBEsol": -9.96}], "agreement": {"margin": 1.0, "all methods": {"on_each_member's_sign": {"agree": 2, "disagree": 0}, "on_each_pair's_order": {"agree": 1, "disagree": 0}}, "DD-PBE0 against HSE06": {"on_each_member's_sign": {"agree": 2, "disagree": 0}, "on_each_pair's_order": {"agree": 1, "disagree": 0}, "mean_difference": 0.185, "mean_absolute_difference_as_percent_of_the_mean_size": 0.7, "mean_absolute_difference_in_changes_between_members_as_percent_of_their_mean_size": 0.5}, "r²SCAN against HSE06": {"on_each_member's_sign": {"agree": 2, "disagree": 0}, "on_each_pair's_order": {"agree": 1, "disagree": 0}, "mean_difference": -1.59, "mean_absolute_difference_as_percent_of_the_mean_size": 12.4, "mean_absolute_difference_in_changes_between_members_as_percent_of_their_mean_size": 14.3}, "PBEsol against HSE06": {"on_each_member's_sign": {"agree": 2, "disagree": 0}, "on_each_pair's_order": {"agree": 1, "disagree": 0}, "mean_difference": -1.55, "mean_absolute_difference_as_percent_of_the_mean_size": 19.7, "mean_absolute_difference_in_changes_between_members_as_percent_of_their_mean_size": 22.7}}}, {"quantity": "the principal hyperfine coupling of ¹¹⁵In, for the shell and along the axis where it's largest in HSE06, in MHz", "methods_and_checks": ["These are calculated by DFT in VASP, in HSE06, a dielectric-dependent PBE0, r²SCAN and PBEsol, all at HSE06's static structure, with no spin–orbit coupling. Even in the hybrids, a small isotropic part can be off by tens of per cent or more for that reason, as each record's tests on radicals show. Each cell has one k-point. For the same spin density a coupling goes as 1/S. Against measured couplings, HSE06's median error in size was 7% for nuclei other than transition-metal guests' own, which passed our check, and 39% for those, which missed it: d³ and d⁵ ions were too small, and the d⁷ and d⁸ ions of Co, Ni and Cu too large."], "members": [{"member": "v_Ga, S = 1/2", "note": "on site 2 of In's 2 kinds (6 O at a mean 2.19 Å in the crystal)", "HSE06": -4.54, "DD-PBE0": -4.38, "r²SCAN": -7.66, "PBEsol": -10.7}, {"member": "v_In, S = 1/2", "note": "on site 1 of In's 2 kinds (6 O at a mean 2.19 Å in the crystal) and site 2 of In's 2 kinds (6 O at a mean 2.19 Å in the crystal)", "HSE06": -82.7, "DD-PBE0": -81.2, "r²SCAN": -85.5, "PBEsol": -88.8}], "agreement": {"margin": 1.0, "all methods": {"on_each_member's_sign": {"agree": 2, "disagree": 0}, "on_each_pair's_order": {"agree": 1, "disagree": 0}}, "DD-PBE0 against HSE06": {"on_each_member's_sign": {"agree": 2, "disagree": 0}, "on_each_pair's_order": {"agree": 1, "disagree": 0}, "mean_difference": 0.83, "mean_absolute_difference_as_percent_of_the_mean_size": 1.9, "mean_absolute_difference_in_changes_between_members_as_percent_of_their_mean_size": 1.7}, "r²SCAN against HSE06": {"on_each_member's_sign": {"agree": 2, "disagree": 0}, "on_each_pair's_order": {"agree": 1, "disagree": 0}, "mean_difference": -2.96, "mean_absolute_difference_as_percent_of_the_mean_size": 6.8, "mean_absolute_difference_in_changes_between_members_as_percent_of_their_mean_size": 0.4}, "PBEsol against HSE06": {"on_each_member's_sign": {"agree": 2, "disagree": 0}, "on_each_pair's_order": {"agree": 1, "disagree": 0}, "mean_difference": -6.13, "mean_absolute_difference_as_percent_of_the_mean_size": 14.1, "mean_absolute_difference_in_changes_between_members_as_percent_of_their_mean_size": 0.1}}}, {"quantity": "the principal hyperfine coupling of ¹⁷O, for the shell and along the axis where it's largest in HSE06, in MHz", "methods_and_checks": ["These are calculated by DFT in VASP, in HSE06, a dielectric-dependent PBE0, r²SCAN and PBEsol, all at HSE06's static structure, with no spin–orbit coupling. Even in the hybrids, a small isotropic part can be off by tens of per cent or more for that reason, as each record's tests on radicals show. Each cell has one k-point. For the same spin density a coupling goes as 1/S. Against measured couplings, HSE06's median error in size was 7% for nuclei other than transition-metal guests' own, which passed our check, and 39% for those, which missed it: d³ and d⁵ ions were too small, and the d⁷ and d⁸ ions of Co, Ni and Cu too large."], "members": [{"member": "v_Ga, S = 1/2", "note": "on site 2 of In's 2 kinds (6 O at a mean 2.19 Å in the crystal)", "HSE06": -309.0, "DD-PBE0": -310.0, "r²SCAN": -327.0, "PBEsol": -184.0}, {"member": "v_In, S = 1/2", "note": "on site 1 of In's 2 kinds (6 O at a mean 2.19 Å in the crystal) and site 2 of In's 2 kinds (6 O at a mean 2.19 Å in the crystal)", "HSE06": -316.0, "DD-PBE0": -317.0, "r²SCAN": -326.0, "PBEsol": -184.0}], "agreement": {"margin": 1.0, "all methods": {"on_each_member's_sign": {"agree": 2, "disagree": 0}, "on_each_pair's_order": {"agree": 0, "disagree": 0, "too_close_to_tell": 1}}, "DD-PBE0 against HSE06": {"on_each_member's_sign": {"agree": 2, "disagree": 0}, "on_each_pair's_order": {"agree": 1, "disagree": 0}, "mean_difference": -1.0, "mean_absolute_difference_as_percent_of_the_mean_size": 0.3, "mean_absolute_difference_in_changes_between_members_as_percent_of_their_mean_size": 0.0}, "r²SCAN against HSE06": {"on_each_member's_sign": {"agree": 2, "disagree": 0}, "on_each_pair's_order": {"agree": 0, "disagree": 0, "too_close_to_tell": 1}, "mean_difference": -14.0, "mean_absolute_difference_as_percent_of_the_mean_size": 4.5, "mean_absolute_difference_in_changes_between_members_as_percent_of_their_mean_size": 114.3}, "PBEsol against HSE06": {"on_each_member's_sign": {"agree": 2, "disagree": 0}, "on_each_pair's_order": {"agree": 0, "disagree": 0, "too_close_to_tell": 1}, "mean_difference": 128.0, "mean_absolute_difference_as_percent_of_the_mean_size": 41.1, "mean_absolute_difference_in_changes_between_members_as_percent_of_their_mean_size": 100.0}}}, {"quantity": "the principal hyperfine coupling of ⁶⁷Zn, for the shell and along the axis where it's largest in HSE06, in MHz", "methods_and_checks": ["These are calculated by DFT in VASP, in HSE06, a dielectric-dependent PBE0, r²SCAN and PBEsol, all at HSE06's static structure, with no spin–orbit coupling. Even in the hybrids, a small isotropic part can be off by tens of per cent or more for that reason, as each record's tests on radicals show. Each cell has one k-point. For the same spin density a coupling goes as 1/S. Against measured couplings, HSE06's median error in size was 7% for nuclei other than transition-metal guests' own, which passed our check, and 39% for those, which missed it: d³ and d⁵ ions were too small, and the d⁷ and d⁸ ions of Co, Ni and Cu too large."], "members": [{"member": "v_Ga, S = 1/2", "note": "on site 2 of In's 2 kinds (6 O at a mean 2.19 Å in the crystal)", "HSE06": -21.8, "DD-PBE0": -21.7, "r²SCAN": -25.3, "PBEsol": -20.8}, {"member": "v_In, S = 1/2", "note": "on site 1 of In's 2 kinds (6 O at a mean 2.19 Å in the crystal) and site 2 of In's 2 kinds (6 O at a mean 2.19 Å in the crystal)", "HSE06": -19.9, "DD-PBE0": -19.7, "r²SCAN": -32.3, "PBEsol": -31.5}], "agreement": {"margin": 1.0, "all methods": {"on_each_member's_sign": {"agree": 2, "disagree": 0}, "on_each_pair's_order": {"agree": 0, "disagree": 1}}, "DD-PBE0 against HSE06": {"on_each_member's_sign": {"agree": 2, "disagree": 0}, "on_each_pair's_order": {"agree": 1, "disagree": 0}, "mean_difference": 0.15, "mean_absolute_difference_as_percent_of_the_mean_size": 0.7, "mean_absolute_difference_in_changes_between_members_as_percent_of_their_mean_size": 5.3}, "r²SCAN against HSE06": {"on_each_member's_sign": {"agree": 2, "disagree": 0}, "on_each_pair's_order": {"agree": 0, "disagree": 1}, "mean_difference": -7.95, "mean_absolute_difference_as_percent_of_the_mean_size": 38.1, "mean_absolute_difference_in_changes_between_members_as_percent_of_their_mean_size": 468.4}, "PBEsol against HSE06": {"on_each_member's_sign": {"agree": 2, "disagree": 0}, "on_each_pair's_order": {"agree": 0, "disagree": 1}, "mean_difference": -5.3, "mean_absolute_difference_as_percent_of_the_mean_size": 30.2, "mean_absolute_difference_in_changes_between_members_as_percent_of_their_mean_size": 663.2}}}]}